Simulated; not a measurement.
{"formula": "Ag6GeO4(SeO4)", "space_group": "I4_1/amd", "property": "dielectric response", "method": {"name": "r²SCAN perturbation theory, at 0 K", "program": "dft", "known_error": "In our tests against measurements, in r²SCAN, electronic permittivities were typically 5% off (81 crystals)."}, "notes": ["HSE06, or a U, can also open a gap in a crystal that is really a metal, and an insulator's response then doesn't apply to it.", "The remaining notes are on the crystal's structure and ground state.", "r²SCAN puts Cu's and Ag's filled d levels too high, so such a compound's gap is typically 0.8 to 1.5 eV too narrow, and can close."], "caution": "Some of these results are doubtful; see the notes after them.", "structure": {"origin_choice": 2, "cell": {"a": 7.08, "c": 18.338}, "sites": [["Ag", "8e", 0, 0.25, 0.1104], ["Ag", "16f", 0.2047, 0, 0], ["Ge", "4a", 0, 0.75, 0.125], ["Se", "4b", 0, 0.25, 0.375], ["O", "16h", 0, 0.0455, 0.8201], ["O", "16h", 0, 0.0582, 0.4262]], "relaxed_in": "r²SCAN", "starting_structure": "a guess, made by putting other elements into another crystal's structure, and relaxing or resizing it with learned potentials"}, "values": {"static_permittivity": null, "electronic_permittivity": null, "ionic_permittivity": null, "refractive_index": null, "principal_refractive_indices": null, "birefringence": null, "reflectance_below_the_gap": null, "electronic_polarisability_Å3_per_formula_unit": null, "static_permittivity_tensor": null, "electronic_permittivity_tensor": null, "born_charges_e": null, "infrared_active_frequencies_cm-1": null, "permittivity_that_each_adds": null, "other_optical_frequencies_cm-1": null, "highest_polar_longitudinal_frequency_cm-1": null}, "ground_state": {"method": "r²SCAN", "program": "dft", "energy_above_hull_meV_per_atom": 0, "magnetic_order": "none"}, "notes_on_the_results": {"notes": ["No permittivity is given. In r²SCAN the crystal has no gap, so it screens a steady field completely.", "The crystal has no gap in r²SCAN, and a separate run found one of 0.72 eV in HSE06."]}}